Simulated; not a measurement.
{"formula": "Ra2EuTeO6", "space_group": "Fm-3m", "property": "orbital make-up of the electronic states", "method": {"name": "r²SCAN, with Löwdin's projections of the states", "program": "our DFT code", "known_error": "In our tests on 61 crystals, our DFT code and VASP agreed within 0.05 eV on a centre and 1 point on a share nine times in ten, but another choice of orbitals often changes a share by 10 to 60% of itself, and typically moves a centre by 0.1 eV, or by 0.3 for an early metal's d and 0.7 for a metal's p."}, "notes": ["Our DFT code projects the states on free atoms' orbitals, made orthogonal by Löwdin's method, and our own script averages over energy, so counts and shares are approximate.", "A shell's centre is the mean energy of the middle 80% of its filled states, over all its element's atoms, and its marks are the means around their 10% and 90% points. Its count includes its share of the bonds, so a formally empty shell has one too.", "What a shell has below the lowest energy that is counted, as in the 2s bands of N, O and F, is left out, so its count can be short.", "Energies are from the Fermi level, and states are counted down to −12 eV, or −17 for Te 5s. A shell may have gaps between its marks, so its centre is a mean and needn't be a level. Weight in a distant band can pull a mark far out, and the centre too.", "Densities of states are of both spins, and are converged to about 5%, except beside narrow peaks and in dips. Those at the Fermi level are averaged over about 0.1 eV, so beside a steep edge they take in its tail.", "The rest of the states lies in shells that aren't named, such as most elements' outer s, or in no orbital, as between the atoms. Most metals' empty p shells aren't projected on, so their neighbours' counts and shares take in part of that weight.", "The empty d shell of Ra is projected on for the shares, and not for the counts.", "The d shells of Ra and Eu are wide enough to take in part of the neighbours' states, so their weight in the filled states and at the Fermi level can be too high.", "These states are calculated without spin–orbit coupling, which would split Eu 4f and Te 5p.", "The remaining notes are on the crystal's structure and ground state.", "Nearly all the compounds of Ra from which the hull is built are copies of like elements' compounds, so a missing competing phase is likelier than usual.", "r²SCAN can make the volume of a compound of divalent Eu 5% too small.", "r²SCAN can choose the wrong magnetic order in a metal."], "caution": "The crystal's structure or ground state is in some doubt; see the notes after the results.", "structure": {"cell": {"a": 8.69}, "sites": [["Ra", "8c", 0.25, 0.25, 0.25], ["Eu", "4a", 0, 0, 0], ["Te", "4b", 0.5, 0.5, 0.5], ["O", "24e", 0.2739, 0, 0]], "relaxed_in": "r²SCAN", "starting_structure": "a guess, made by putting other elements into another crystal's structure, with its cell estimated from like compounds, by learned potentials and a fit to DFT's volumes"}, "values": {"filled_shells": {"Eu 5d": {"electrons_per_atom": 1.0, "centre_eV": -5.77, "lower_mark_eV": -8.3, "upper_mark_eV": -4.6}, "Eu 4f": {"electrons_per_atom": 6.8, "centre_eV": -0.18, "lower_mark_eV": -0.3, "upper_mark_eV": 0.0}, "Te 5s": {"electrons_per_atom": 0.8, "centre_eV": -12.36, "lower_mark_eV": -13.1, "upper_mark_eV": -7.8}, "Te 5p": {"electrons_per_atom": 1.3, "centre_eV": -8.29, "lower_mark_eV": -8.6, "upper_mark_eV": -7.9}, "O 2p": {"electrons_per_atom": 4.9, "centre_eV": -5.31, "lower_mark_eV": -7.7, "upper_mark_eV": -4.1}}, "states_at_the_fermi_level_per_eV_per_atom": null, "mean_states_per_eV_per_atom_in_ranges_from_the_fermi_level": {"−1.5 to 0 eV": 0.47, "−0.3 to 0 eV": 2.33, "0 to 0.3 eV": 0.025, "0 to 1.5 eV": 0.13}, "shares_at_the_fermi_level_percent": {"Eu 4f": 96, "O 2p": 2, "Ra 6d": 1, "the rest": 1}, "states_at_the_fermi_level_per_eV_per_atom_of_its_element": null}, "ground_state": {"method": "r²SCAN", "program": "our DFT code", "energy_above_hull_meV_per_atom": 0, "magnetic_order": "ferromagnetic", "kind_of_order_is_decided_in_this_method": false}, "notes_on_the_results": {"notes": ["No value is given for the states at the Fermi level, since the states vary too steeply with energy there for an average to describe them.", "Within 1.5 eV of the Fermi level the density of states, per eV and atom and averaged over about 0.1 eV, is highest (2.60) at −0.20 eV. It stays above half of that from −0.33 to −0.08 eV. Unaveraged, it is under 0.002, as in a gap or a very light band, from about −3.81 to −0.36 eV.", "The remaining notes are on the crystal's structure and ground state.", "The crystal's relaxation began in space group R-3 with 10 atoms in the primitive cell, and ended within 0.03 Å of the higher symmetry of space group Fm-3m.", "The magnetic order is undecided, since the lowest states are too close to rank with confidence.", "r²SCAN puts europium's filled 4f states too high, which often closes a gap, and then makes its magnetic order unreliable. In that functional the crystal's electrons nearly fill whole bands, so the real one may well be a semiconductor."]}, "run_times": {"this_property": ["Our DFT code, r²SCAN single point with density of states, 2 runs (10 atoms, 7×7×7 k-mesh, 13×13×13 k-mesh for the density of states, spin-polarised): 43 to 65 s each on 16 vCPUs.", "Of these, the runs added for the analysis of the shells (methods run: r²SCAN) used 11 vCPU-minutes.", "Of these, the runs added for the analysis of the Fermi level (methods run: r²SCAN) used 17 vCPU-minutes.", "A calculation may also rest on runs that weren't added for it."]}}